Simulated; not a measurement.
{"formula": "FrYCdS3", "space_group": "Cmcm", "property": "effective masses", "method": {"name": "r²SCAN+rVV10 without spin–orbit coupling or phonons, as the bare bands' conductivity masses, averaged over each edge's carriers at 300 K", "program": "The DFT code and BoltzTraP2 26.3.1", "known_error": "In our tests against HSE06 with spin–orbit coupling, r²SCAN's mean masses were 8% off for the electrons of 12 semiconductors and 13% off for the holes of nine, which were mostly too light."}, "notes": ["A carrier's mass is the harmonic mean over directions.", "The distance to the next band is the least at one k-point, among the states within 0.1 eV of the edge.", "Spin–orbit coupling on its heavy atoms can change the masses markedly.", "The remaining notes are on the crystal's structure and ground state.", "Nearly all the compounds of Fr from which the hull is built are copies of like elements' compounds, so a missing competing phase is likelier than usual.", "The gap in r²SCAN+rVV10 is typically 20 to 30% too narrow, by our tests."], "values": {"electron_mass_mₑ": 0.43, "electron_masses_by_direction_mₑ": {"along a": 0.32, "along c": 0.48, "along b": 0.55}, "electron_density_of_states_mass_mₑ": 0.46, "effective_density_of_conduction_states_at_300_K_per_cm3": 7.8e+18, "conduction_bottom_at": "Γ", "distance_to_the_next_conduction_band_eV": 0.15, "hole_mass_mₑ": 1.6, "hole_masses_by_direction_mₑ": {"along b": 1.3, "along a": 1.7, "along c": 2.4}, "hole_density_of_states_mass_mₑ": 2.6, "effective_density_of_valence_states_at_300_K_per_cm3": 1.1e+20, "valence_top_at": "Γ", "distance_to_the_next_valence_band_eV": 0.0}, "structure": {"cell": {"a": 4.122, "b": 15.627, "c": 10.749}, "sites": [["Fr", "4c", 0, 0.2618, 0.25], ["Y", "4a", 0, 0, 0], ["Cd", "4c", 0, 0.5453, 0.25], ["S", "4c", 0, 0.9478, 0.25], ["S", "8f", 0, 0.3845, 0.5434]], "relaxed_in": "r²SCAN+rVV10", "starting_structure": "a guess, made by putting other elements into a structure that a learned potential had relaxed, and scaling its cell"}, "ground_state": {"method": "r²SCAN+rVV10", "program": "dft", "energy_above_hull_meV_per_atom": 3, "magnetic_order": "none"}, "run_times": {"this_property": ["r²SCAN+rVV10 single point with band energies, 6 runs (12 atoms, 48 k-points): from 18 s (bands at 42 k-points) to 54 s (bands at 320 k-points) on 16 vCPUs (Intel Xeon), summing to 3.6 min.", "BoltzTraP2, band interpolation and Boltzmann transport (12 atoms, 8 bands, 597 irreducible k-points): 17 s on 4 vCPUs (AMD EPYC).", "Together these used 59 vCPU-minutes."]}}